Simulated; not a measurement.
{"formula": "ZrNiGe", "space_group": "F-43m", "property": "effective masses", "method": {"name": "r²SCAN without spin–orbit coupling or phonons, as the bare bands' conductivity masses, averaged over each edge's carriers at 300 K", "program": "The DFT code and BoltzTraP2 26.3.1", "known_error": "We have no test on the edges of a gap that may lie between d levels, whose masses depend strongly on the functional."}, "notes": ["The distance to the next band is the least at one k-point, among the states within 0.1 eV of the edge.", "The remaining notes are on the crystal's structure and ground state.", "In an intermetallic compound, boride, carbide or silicide of a transition metal, the gap in r²SCAN can be too wide as well as too narrow."], "structure": {"cell": {"a": 5.856}, "sites": [["Zr", "4a", 0, 0, 0], ["Ni", "4c", 0.25, 0.25, 0.25], ["Ge", "4b", 0.5, 0.5, 0.5]], "relaxed_in": "r²SCAN", "starting_structure": "a guess, made by putting other elements into another crystal's structure, and relaxing or resizing it with learned potentials"}, "values": {"electron_mass_mₑ": 0.69, "electron_density_of_states_mass_mₑ": 2.1, "effective_density_of_conduction_states_at_300_K_per_cm3": 7.7e+19, "conduction_bottom_at": "X", "distance_to_the_next_conduction_band_eV": 1.54, "hole_mass_mₑ": 0.85, "hole_density_of_states_mass_mₑ": 3.1, "effective_density_of_valence_states_at_300_K_per_cm3": 1.4e+20, "valence_top_at": "Γ", "distance_to_the_next_valence_band_eV": 0.0}, "ground_state": {"method": "r²SCAN", "program": "dft", "energy_above_hull_meV_per_atom": 0, "magnetic_order": "none"}, "notes_on_the_results": {"notes": ["Three bands meet at the valence top."]}, "run_times": {"this_property": ["r²SCAN single point with band energies, 7 runs (3 atoms, 432 k-points): from 4 s (bands at 1 k-point) to 13 s (bands at 320 k-points) on 4 vCPUs (AMD EPYC), summing to 57 s.", "BoltzTraP2, band interpolation and Boltzmann transport (3 atoms, 4 bands, 650 irreducible k-points): 40 s on 4 vCPUs (Intel Xeon).", "Together these used 6.5 vCPU-minutes."]}}